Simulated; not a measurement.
{"material": "amorphous Si₆₁Mg₂₉Ti₁₀ oxynitride with 31% N", "family": "silicate, aluminate and oxynitride glasses", "design": {"Al": 0, "Mg": 29, "Sr": 0, "La": 0, "Y": 0, "Sc": 0, "Ta": 0, "Ti": 10, "nitrogen": 31}, "nominal_atomic_percent": {"Si": 24.59, "Mg": 11.69, "Ti": 4.03, "O": 41.18, "N": 18.5}, "method": "One small cell of this glass, which a learned potential quenched from the melt. r²SCAN in the DFT code relaxed the atoms without spin, in a cell whose volume the potential had set, and HSE06 was run on the result. A gap lies between a cell's highest filled and lowest empty levels at Γ, so tail and defect states count. The formation energy is from the elements' crystals and O₂ and N₂ molecules, with no correction. The quench is many orders of magnitude faster than any real melt's, and the glass has no hydrogen or pores, so a deposited film may be denser or lighter. This composition may crystallise, unmix or lose nitrogen when it is really melted.", "check_against_measurements": "None of these values has been checked against measurements.", "atoms_in_the_cell": {"Mg": 9, "N": 14, "O": 32, "Si": 19, "Ti": 3}, "shows_crystalline_order": false, "formation_energy_ev_per_atom": -2.356, "r2scan_gap_ev": 2.722, "hse06_gap_ev": 3.88, "relaxation": {"converged": true, "steps": 7, "energy_change_ev": -0.131, "largest_force_left_ev_per_angstrom": 0.041}, "structure_from_the_learned_potential": {"cubic_cell_side_angstrom": 9.865, "positions_angstrom": {"Mg": [[4.97, 8.791, 0.87], [3.0, 1.006, 3.253], [0.296, 6.339, 8.749], [4.713, 3.574, 7.257], [5.278, 3.505, 4.086], [7.195, 8.429, 8.013], [2.867, 7.473, 3.174], [7.501, 5.483, 7.501], [7.298, 1.351, 6.922]], "N": [[2.991, 1.239, 5.266], [7.059, 2.51, 3.394], [6.648, 5.851, 1.026], [7.61, 0.784, 8.968], [1.108, 0.261, 7.099], [9.088, 4.044, 2.794], [6.943, 3.068, 0.69], [8.117, 9.391, 6.352], [4.467, 4.575, 0.906], [3.107, 9.626, 8.909], [1.012, 6.407, 3.01], [0.44, 0.02, 0.002], [9.751, 8.185, 4.907], [5.955, 0.54, 1.542]], "O": [[3.022, 2.245, 7.782], [6.691, 4.653, 5.292], [5.105, 1.699, 9.078], [7.05, 7.51, 4.281], [3.687, 2.872, 2.945], [9.495, 5.583, 0.734], [6.409, 6.918, 6.734], [4.091, 5.115, 6.208], [9.732, 2.434, 8.693], [0.419, 7.981, 7.673], [4.864, 9.555, 6.681], [5.51, 2.152, 6.056], [7.77, 9.851, 3.646], [1.082, 2.963, 6.378], [5.216, 5.373, 3.415], [2.958, 2.155, 0.602], [5.173, 0.485, 4.063], [3.325, 7.436, 7.413], [6.078, 4.431, 8.418], [8.716, 7.899, 1.512], [4.332, 7.279, 1.862], [9.205, 5.466, 5.045], [5.435, 8.35, 8.918], [8.428, 2.875, 6.309], [4.026, 7.288, 4.856], [2.072, 9.213, 2.482], [1.784, 4.256, 1.554], [8.986, 1.741, 1.341], [9.42, 4.839, 7.728], [1.707, 6.329, 5.661], [8.133, 6.913, 8.942], [1.48, 7.674, 9.824]], "Si": [[3.493, 1.422, 9.129], [8.057, 2.916, 2.014], [4.216, 8.697, 7.935], [6.052, 4.404, 0.169], [6.451, 1.448, 0.183], [0.451, 6.578, 4.62], [9.668, 3.31, 7.331], [3.251, 6.485, 6.075], [8.077, 8.699, 4.743], [4.585, 0.872, 5.574], [0.461, 5.052, 2.107], [1.369, 9.103, 8.658], [9.825, 9.019, 6.448], [3.241, 3.518, 1.52], [5.133, 5.877, 1.892], [8.149, 6.619, 0.689], [6.509, 0.863, 3.113], [9.138, 1.216, 9.639], [2.002, 1.617, 6.549]], "Ti": [[8.248, 3.923, 4.627], [0.684, 8.551, 1.389], [5.844, 6.416, 5.114]]}}, "structure_relaxed_by_dft": {"cubic_cell_side_angstrom": 9.865, "positions_angstrom": {"Mg": [[5.009, 8.766, 0.885], [2.943, 1.003, 3.238], [0.285, 6.349, 8.771], [4.719, 3.586, 7.245], [5.258, 3.49, 4.041], [7.21, 8.462, 8.033], [2.854, 7.48, 3.146], [7.493, 5.494, 7.533], [7.302, 1.352, 6.941]], "N": [[2.991, 1.244, 5.252], [7.07, 2.485, 3.41], [6.64, 5.849, 1.025], [7.616, 0.797, 8.986], [1.088, 0.295, 7.081], [9.05, 4.076, 2.799], [6.942, 3.067, 0.696], [8.122, 9.384, 6.342], [4.457, 4.566, 0.9], [3.103, 9.625, 8.889], [1.032, 6.358, 3.044], [0.432, 0.051, 9.834], [9.752, 8.134, 4.934], [5.973, 0.54, 1.548]], "O": [[3.051, 2.235, 7.756], [6.686, 4.661, 5.282], [5.107, 1.682, 9.071], [7.061, 7.486, 4.266], [3.66, 2.847, 2.909], [9.498, 5.587, 0.733], [6.403, 6.914, 6.716], [4.085, 5.1, 6.204], [9.738, 2.465, 8.699], [0.452, 7.999, 7.694], [4.866, 9.562, 6.684], [5.513, 2.148, 6.07], [7.796, 9.819, 3.634], [1.099, 2.999, 6.383], [5.2, 5.354, 3.407], [2.933, 2.165, 0.552], [5.197, 0.469, 4.086], [3.366, 7.419, 7.411], [6.071, 4.427, 8.418], [8.712, 7.908, 1.501], [4.339, 7.276, 1.867], [9.236, 5.389, 5.059], [5.451, 8.383, 8.917], [8.441, 2.873, 6.324], [4.011, 7.274, 4.852], [2.051, 9.22, 2.488], [1.76, 4.238, 1.54], [8.995, 1.75, 1.371], [9.428, 4.863, 7.729], [1.698, 6.313, 5.716], [8.131, 6.914, 8.949], [1.465, 7.705, 9.864]], "Si": [[3.499, 1.419, 9.108], [8.049, 2.926, 2.032], [4.227, 8.696, 7.93], [6.049, 4.402, 0.172], [6.446, 1.452, 0.189], [0.471, 6.533, 4.636], [9.678, 3.333, 7.33], [3.257, 6.47, 6.071], [8.089, 8.672, 4.74], [4.586, 0.876, 5.572], [0.449, 5.049, 2.118], [1.37, 9.149, 8.632], [9.829, 9.011, 6.45], [3.22, 3.508, 1.495], [5.126, 5.865, 1.889], [8.147, 6.614, 0.697], [6.527, 0.849, 3.123], [9.135, 1.268, 9.655], [2.001, 1.64, 6.535]], "Ti": [[8.221, 3.925, 4.642], [0.65, 8.608, 1.352], [5.847, 6.428, 5.105]]}}, "run_times": ["a learned potential's quench at 7 K/ps in LAMMPS, 4 melts to a run, 4 runs (399 to 402 atoms): 4,578 to 5,306 s each on 4 vCPUs (AMD EPYC).", "a learned potential's quench of 6 small cells in LAMMPS (77 atoms): 271 s on 4 vCPUs (AMD EPYC).", "r²SCAN relaxation, 6 runs (77 to 82 atoms): 26 to 99 s each on 16 vCPUs (AMD EPYC, Intel Xeon).", "r²SCAN single point, 6 runs (77 to 82 atoms): 6 to 14 s each on 16 vCPUs (AMD EPYC, Intel Xeon).", "HSE06 single point, 6 runs (77 to 82 atoms): 15 to 25 s each on 16 vCPUs (AMD EPYC, Intel Xeon)."]}